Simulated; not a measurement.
{"series": "Guests on sites of N at the coherent twin boundary on (1 1 1) in zinc-blende BN", "what_changes": "the guest", "about": "These values are gathered from the members' own records, and the series may have further members that aren't given here. A pair of members is compared in the methods that have both. The methods disagree on it if two put it in opposite orders, each by more than any stated margin, and it's otherwise too close to tell if one is within that margin. Signs are counted likewise. A percentage is null where the mean size is within the margin. Agreement between methods doesn't show that they're right.", "quantities": [{"quantity": "the segregation energy on the site nearest the fault's middle, in eV", "methods_and_checks": [{"for": ["a vacancy of N, at a charge of +1", "O on a site of N, at a charge of +1", "S on a site of N, at a charge of +1", "Se on a site of N, at a charge of +1"], "about": "Each energy is against a site far from the fault, and is negative where the fault binds the guest. The fault is polar: in r²SCAN an electron's potential energy steps by +0.04 eV across it, as the height rises towards the cation face. So a positive guest lies 0.040 eV higher anywhere below the fault, until free carriers screen the step. Its energies are shifted to count from the crystal on the other side, with the repeated cell's own field taken out. Every method takes r²SCAN's step, so they agree more than they otherwise would. r²SCAN relaxed a member in the DFT code, with plane waves and PAW, and any other functional is a single point on that structure, scaled to its own volume but for HSE06 and TASK. No segregation energy has been checked against a measurement."}, {"for": ["C on a site of N, at a charge of −1", "Si on a site of N, at a charge of −1", "Ge on a site of N, at a charge of −1", "Sn on a site of N, at a charge of −1"], "about": "Each energy is against a site far from the fault, and is negative where the fault binds the guest. The fault is polar: in r²SCAN an electron's potential energy steps by +0.04 eV across it, as the height rises towards the cation face. So a negative guest lies 0.040 eV higher anywhere above the fault, until free carriers screen the step. Its energies are shifted to count from the crystal on the other side, with the repeated cell's own field taken out. Every method takes r²SCAN's step, so they agree more than they otherwise would. r²SCAN relaxed a member in the DFT code, with plane waves and PAW, and any other functional is a single point on that structure, scaled to its own volume but for HSE06 and TASK. No segregation energy has been checked against a measurement."}, {"for": ["P on a site of N, neutral", "As on a site of N, neutral", "Sb on a site of N, neutral", "Bi on a site of N, neutral"], "about": "Each energy is against a site far from the fault, and is negative where the fault binds the guest. r²SCAN relaxed a member in the DFT code, with plane waves and PAW, and any other functional is a single point on that structure, scaled to its own volume but for HSE06 and TASK. No segregation energy has been checked against a measurement."}], "members": [{"member": "a vacancy of N, at a charge of +1", "r2SCAN": 0.177, "HSE06": 0.175, "PBEsol": 0.198}, {"member": "C on a site of N, at a charge of −1", "r2SCAN": 0.046, "HSE06": 0.045, "PBEsol": 0.042}, {"member": "O on a site of N, at a charge of +1", "r2SCAN": -0.028, "HSE06": -0.027, "PBEsol": -0.025}, {"member": "Si on a site of N, at a charge of −1", "r2SCAN": -0.078, "HSE06": -0.08, "PBEsol": -0.094}, {"member": "P on a site of N, neutral", "r2SCAN": -0.103, "HSE06": -0.1, "PBEsol": -0.111}, {"member": "S on a site of N, at a charge of +1", "r2SCAN": -0.102, "HSE06": -0.096, "PBEsol": -0.104}, {"member": "Ge on a site of N, at a charge of −1", "r2SCAN": -0.152, "HSE06": -0.147, "PBEsol": -0.164}, {"member": "As on a site of N, neutral", "r2SCAN": -0.173, "HSE06": -0.167, "PBEsol": -0.18}, {"member": "Se on a site of N, at a charge of +1", "r2SCAN": -0.167, "HSE06": -0.158, "PBEsol": -0.169}, {"member": "Sn on a site of N, at a charge of −1", "r2SCAN": -0.304, "HSE06": -0.287, "PBEsol": -0.308}, {"member": "Sb on a site of N, neutral", "r2SCAN": -0.305, "HSE06": -0.291, "PBEsol": -0.308}, {"member": "Bi on a site of N, neutral", "r2SCAN": -0.422, "HSE06": -0.398, "PBEsol": -0.416}], "agreement": {"margin": 0.01, "all methods": {"on_each_member's_sign": {"agree": 12, "disagree": 0}, "on_each_pair's_order": {"agree": 61, "disagree": 0, "too_close_to_tell": 5}}, "HSE06 against r2SCAN": {"on_each_member's_sign": {"agree": 12, "disagree": 0}, "on_each_pair's_order": {"agree": 63, "disagree": 0, "too_close_to_tell": 3}, "mean_difference": 0.00667, "mean_absolute_difference_as_percent_of_the_mean_size": 4.4, "mean_absolute_difference_in_changes_between_members_as_percent_of_their_mean_size": 4.9}, "PBEsol against r2SCAN": {"on_each_member's_sign": {"agree": 12, "disagree": 0}, "on_each_pair's_order": {"agree": 61, "disagree": 0, "too_close_to_tell": 5}, "mean_difference": -0.00233, "mean_absolute_difference_as_percent_of_the_mean_size": 4.3, "mean_absolute_difference_in_changes_between_members_as_percent_of_their_mean_size": 5.5}}}, {"quantity": "the segregation energy on the next site, 1.3 Å from the fault's middle, in eV", "methods_and_checks": [{"for": ["a vacancy of N, at a charge of +1", "O on a site of N, at a charge of +1", "S on a site of N, at a charge of +1", "Se on a site of N, at a charge of +1"], "about": "Each energy is against a site far from the fault, and is negative where the fault binds the guest. The fault is polar: in r²SCAN an electron's potential energy steps by +0.04 eV across it, as the height rises towards the cation face. So a positive guest lies 0.040 eV higher anywhere below the fault, until free carriers screen the step. Its energies are shifted to count from the crystal on the other side, with the repeated cell's own field taken out. Every method takes r²SCAN's step, so they agree more than they otherwise would. r²SCAN relaxed a member in the DFT code, with plane waves and PAW, and any other functional is a single point on that structure, scaled to its own volume but for HSE06 and TASK. No segregation energy has been checked against a measurement."}, {"for": ["C on a site of N, at a charge of −1", "Si on a site of N, at a charge of −1", "Ge on a site of N, at a charge of −1", "Sn on a site of N, at a charge of −1"], "about": "Each energy is against a site far from the fault, and is negative where the fault binds the guest. The fault is polar: in r²SCAN an electron's potential energy steps by +0.04 eV across it, as the height rises towards the cation face. So a negative guest lies 0.040 eV higher anywhere above the fault, until free carriers screen the step. Its energies are shifted to count from the crystal on the other side, with the repeated cell's own field taken out. Every method takes r²SCAN's step, so they agree more than they otherwise would. r²SCAN relaxed a member in the DFT code, with plane waves and PAW, and any other functional is a single point on that structure, scaled to its own volume but for HSE06 and TASK. No segregation energy has been checked against a measurement."}, {"for": ["P on a site of N, neutral", "As on a site of N, neutral", "Sb on a site of N, neutral", "Bi on a site of N, neutral"], "about": "Each energy is against a site far from the fault, and is negative where the fault binds the guest. r²SCAN relaxed a member in the DFT code, with plane waves and PAW, and any other functional is a single point on that structure, scaled to its own volume but for HSE06 and TASK. No segregation energy has been checked against a measurement."}], "members": [{"member": "a vacancy of N, at a charge of +1", "r2SCAN": 0.085, "HSE06": 0.09, "PBEsol": 0.1}, {"member": "C on a site of N, at a charge of −1", "r2SCAN": -0.024, "HSE06": -0.024, "PBEsol": -0.023}, {"member": "O on a site of N, at a charge of +1", "r2SCAN": 0.057, "HSE06": 0.059, "PBEsol": 0.057}, {"member": "Si on a site of N, at a charge of −1", "r2SCAN": -0.109, "HSE06": -0.102, "PBEsol": -0.11}, {"member": "P on a site of N, neutral", "r2SCAN": -0.063, "HSE06": -0.059, "PBEsol": -0.066}, {"member": "S on a site of N, at a charge of +1", "r2SCAN": 0.009, "HSE06": 0.013, "PBEsol": 0.004}, {"member": "Ge on a site of N, at a charge of −1", "r2SCAN": -0.105, "HSE06": -0.098, "PBEsol": -0.104}, {"member": "As on a site of N, neutral", "r2SCAN": -0.068, "HSE06": -0.063, "PBEsol": -0.07}, {"member": "Se on a site of N, at a charge of +1", "r2SCAN": 0.001, "HSE06": 0.005, "PBEsol": -0.004}, {"member": "Sn on a site of N, at a charge of −1", "r2SCAN": -0.152, "HSE06": -0.137, "PBEsol": -0.144}, {"member": "Sb on a site of N, neutral", "r2SCAN": -0.116, "HSE06": -0.104, "PBEsol": -0.113}, {"member": "Bi on a site of N, neutral", "r2SCAN": -0.125, "HSE06": -0.11, "PBEsol": -0.123}], "agreement": {"margin": 0.01, "all methods": {"on_each_member's_sign": {"agree": 10, "disagree": 0, "too_close_to_tell": 2}, "on_each_pair's_order": {"agree": 59, "disagree": 0, "too_close_to_tell": 7}}, "HSE06 against r2SCAN": {"on_each_member's_sign": {"agree": 10, "disagree": 0, "too_close_to_tell": 2}, "on_each_pair's_order": {"agree": 59, "disagree": 0, "too_close_to_tell": 7}, "mean_difference": 0.00667, "mean_absolute_difference_as_percent_of_the_mean_size": 8.8, "mean_absolute_difference_in_changes_between_members_as_percent_of_their_mean_size": 6.1}, "PBEsol against r2SCAN": {"on_each_member's_sign": {"agree": 10, "disagree": 0, "too_close_to_tell": 2}, "on_each_pair's_order": {"agree": 60, "disagree": 0, "too_close_to_tell": 6}, "mean_difference": 0.00117, "mean_absolute_difference_as_percent_of_the_mean_size": 5.0, "mean_absolute_difference_in_changes_between_members_as_percent_of_their_mean_size": 6.9}}}]}